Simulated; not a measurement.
{"series": "Thermal ALD on Rh(111) from Rh(hfac)(CO)2", "what_changes": "the co-reactant", "about": "These values are gathered from the members' own records, and the series may have further members that aren't given here. A pair of members is compared in the methods that have both. The methods disagree on it if two put it in opposite orders, each by more than any stated margin, and it's otherwise too close to tell if one is within that margin. Signs are counted likewise. A percentage is null where the mean size is within the margin. Agreement between methods doesn't show that they're right.", "quantities": [{"quantity": "the lowest temperature at which the film grows, limited or not, in K", "methods_and_checks": ["Our own mean-field simulations of thermal ALD on one face of the film, every 25 °C from 50 to 650 °C, with rate constants from plane-wave DFT: rev-vdW-DF2's structures and vibrations, and each functional's single points. Doses are 10 Pa of the precursor for 2 s and 100 Pa of each co-reactant for 10 s. optB88-vdW is close kin to rev-vdW-DF2, and RPBE has no dispersion, which can give a molecule a false barrier to landing. The model has only the film's own surface and buries free carbon only where a quantity says so, so it can miss the decomposition that ends a real window. It assumes that by-products never return, so that an uphill cycle can run, that a dose of Si or B limits itself, and that just one layer of a compound film can react in a cycle, and mixes freely. It also assumes that H and a co-reactant's own species don't crowd the precursor's, though in DFT's layers they do. Many windows rest on that, so a note gives rev-vdW-DF2's value with shared crowding where it differs. Each cycle has its own list of steps, whose choice can change a carbon-bearing precursor's growth hundreds of times, and decide whether there is any. A full layer can jam, since a step's products need their whole size in it, which can give a false lack of growth. Growth can be very sensitive to those sizes: making one residue 7% smaller cut one cycle's a hundredfold, and giving fragments that differ only in H their own sizes, in place of one, moved some onsets by over 200 K, in several functionals alike. Growth counts as the film's where it's near its composition, the precursor doesn't go on depositing with its residues, and no one foreign solid stays favoured, with over one atom a nm² of its foreign elements on the face, through all the doses (in unlimited growth, the precursor's) of the last cycle, or of most of the last ones where they swing. One usually is after some dose, so a real film may be impure. Growth doesn't count as self-limited where a longer dose of the precursor, or of a co-reactant with Al or Zn, was found to raise the deposit steeply, to several layers. All four functionals put every checked deposition from a halide, a carbonyl or RuO4 too far uphill, by about half of its enthalpy's mean size, so a lack of growth, or etching, may be false even where they agree. This model missed our pass mark against published processes (70% of each outcome right, and temperatures within 50 K, better than guessing their median and 75% in order). So did an earlier version, whose cases guided its changes. It ran at its own doses, on flat faces, and is fitted to no case, but wasn't built blind to any. Growth counted, self-limited or not, at any temperature that the paper tried, unless one foreign solid stayed favoured. The figures are rev-vdW-DF2's. Its new cases are too few for a pass. Of 6 processes that grew the metal, it grew it in 3, but all of those are just old cases with one more dose. In 6 that grew an oxide or a nitride, it grew no metal, but nothing else either. For 7 precursors, its temperatures of decomposition were a mean 219 K from the published ones (42% of the absolute temperature; +162 K with its sign), or 120 K (23%; +40 K) if their carbon can become graphite, against 85 K for guessing their median. Many of the published ones are only upper bounds, and one is disputed. On the old cases, which are no test of the changes, it grew the metal in 19 of the 24 that did (RPBE in 4, and rev-vdW-DF2 in 2 if every adsorbate crowds every other), and wrongly in 3 of the 11 that didn't. It was off by 78 K (16%; +58 K) in 18 lowest reported temperatures of growth, against 47 K for guessing, and by 267 K (50%; +255 K) in 8 of decomposition, or 126 K (24%; +37 K) with graphite, against 86 K. Temperatures outside 50 to 650 °C count as those ends, and without graphite 9 of the 15 precursors didn't decompose below 650 °C. Most of the processes that grew the metal burn the ligands of Ru, Rh or Ir, and none confirms the model's growth from a chloride, or of a silicide or an aluminide. The model also missed our pass mark on published processes for Co, Cu, Ni, Pt, W and four nitrides, with no silicide or aluminide among them. They were listed beforehand, but the model was then changed after runs on closely related cycles, and a few weren't calculated. In rev-vdW-DF2 it grew the metal in 13 of 15 that did (7 if every adsorbate crowds every other, and 4 in RPBE), though two of those were only a Cu precursor's own decomposition. The count stayed at 13 until more of nitrogen's steps were added, which made it 14, but that came after these results had been seen, so the gain is no test. It grew the metal in just 2 of 12 more that had been set aside as poorer tests. It grew a conducting nitride in 2 of 10 that did, and only from 450 °C. Of 28 that gave an oxide, another nitride or nothing, it wrongly grew the conductor in 11 (4 with that crowding), and nothing in 14. With O₂ or O₃ as the only co-reactant, all 12 processes of Co, Cu, Ni and W really gave oxides, but it gave the metal in 7. It was off by a mean 122 K (23% of the absolute temperature; +89 K with its sign) in 11 lowest reported temperatures of growth, most of all on the nitrides, against 79 K for guessing their median. In 11 temperatures of decomposition, many only bounds and none on Cu or Ni, it was off by 264 K (51%; +264 K), or 135 K (26%; +84 K) with graphite, against 66 K. Those figures count as 650 °C the 2 that didn't grow below that, and the 7 that didn't decompose (1 with graphite)."], "members": [{"member": "(CH3)2NNH2", "note": "None up to 923 K in r²SCAN+rVV10 and optB88-vdW. With shared crowding, 698 K. The cycles already deposit from 523 K in rev-vdW-DF2 (solid C), 523 K in r²SCAN+rVV10 (solid C) and 448 K in optB88-vdW (solid C), and only the favouring of that solid keeps this from counting. How much of it would form wasn't calculated. The precursor's carbon has no sink in the model's main runs, so any that stays shuts the face, and limits the growth by assumption. A lack of deposition by the precursor alone, or a window's upper end, is therefore no sign that it's stable. In the other limit, if its carbon can also become graphite with no barrier, which may be too easy, the precursor alone still stops up to 650 °C in rev-vdW-DF2. Other residues, or fragments that don't reach bare C, can still shut the face, so that is no sign of stability either. ", "rev-vdW-DF2": 723.0, "RPBE": 548.0}, {"member": "(CH3)3CNH2", "note": "None up to 923 K in rev-vdW-DF2, r²SCAN+rVV10, optB88-vdW and RPBE. The cycles already deposit from 923 K in rev-vdW-DF2 (solid C) and 823 K in optB88-vdW (solid C), and only the favouring of that solid keeps this from counting. How much of it would form wasn't calculated. The precursor's carbon has no sink in the model's main runs, so any that stays shuts the face, and limits the growth by assumption. A lack of deposition by the precursor alone, or a window's upper end, is therefore no sign that it's stable. In the other limit, if its carbon can also become graphite with no barrier, which may be too easy, the precursor alone still stops up to 650 °C in rev-vdW-DF2. Other residues, or fragments that don't reach bare C, can still shut the face, so that is no sign of stability either."}, {"member": "Al(CH3)3", "note": "None up to 923 K in rev-vdW-DF2, r²SCAN+rVV10, optB88-vdW and RPBE. The precursor's carbon has no sink in the model's main runs, so any that stays shuts the face, and limits the growth by assumption. A lack of deposition by the precursor alone, or a window's upper end, is therefore no sign that it's stable. In the other limit, if its carbon can also become graphite with no barrier, which may be too easy, the precursor alone still stops up to 650 °C in rev-vdW-DF2. Other residues, or fragments that don't reach bare C, can still shut the face, so that is no sign of stability either. Near or below the simulated amounts of CHC*, DFT's layers rebuild the face or react, so their saturation is unsure, and a real face may go on reacting."}, {"member": "AlH3(N(CH3)3)", "note": "None up to 923 K in rev-vdW-DF2, r²SCAN+rVV10, optB88-vdW and RPBE. The precursor's carbon has no sink in the model's main runs, so any that stays shuts the face, and limits the growth by assumption. A lack of deposition by the precursor alone, or a window's upper end, is therefore no sign that it's stable. In the other limit, if its carbon can also become graphite with no barrier, which may be too easy, the precursor alone still stops up to 650 °C in rev-vdW-DF2. Other residues, or fragments that don't reach bare C, can still shut the face, so that is no sign of stability either."}, {"member": "B2H6", "note": "None up to 923 K in rev-vdW-DF2, r²SCAN+rVV10, optB88-vdW and RPBE. The precursor's carbon has no sink in the model's main runs, so any that stays shuts the face, and limits the growth by assumption. A lack of deposition by the precursor alone, or a window's upper end, is therefore no sign that it's stable. In the other limit, if its carbon can also become graphite with no barrier, which may be too easy, the precursor alone still stops up to 650 °C in rev-vdW-DF2. Other residues, or fragments that don't reach bare C, can still shut the face, so that is no sign of stability either. Near or below the simulated amounts of B*, DFT's layers rebuild the face or react, so their saturation is unsure, and a real face may go on reacting."}, {"member": "CH3CH(CH3)OH", "note": "None up to 923 K in rev-vdW-DF2, r²SCAN+rVV10, optB88-vdW and RPBE. The precursor's carbon has no sink in the model's main runs, so any that stays shuts the face, and limits the growth by assumption. A lack of deposition by the precursor alone, or a window's upper end, is therefore no sign that it's stable. In the other limit, if its carbon can also become graphite with no barrier, which may be too easy, the precursor alone still stops up to 650 °C in rev-vdW-DF2. Other residues, or fragments that don't reach bare C, can still shut the face, so that is no sign of stability either."}, {"member": "CH3CH2I and then H2", "note": "With shared crowding, 623 K. The cycles already deposit from 398 K in rev-vdW-DF2 (solid C) and 398 K in optB88-vdW (solid C), and only the favouring of that solid keeps this from counting. How much of it would form wasn't calculated. At 300 °C rev-vdW-DF2 favours solid C after Rh(hfac)(CO)2, by 0.78 eV an atom; and C after CH3CH2I, by 0.96 eV an atom. The model keeps such atoms on top, for another dose to remove, so a real film may be less pure, or that solid. The precursor's carbon has no sink in the model's main runs, so any that stays shuts the face, and limits the growth by assumption. A lack of deposition by the precursor alone, or a window's upper end, is therefore no sign that it's stable. In the other limit, if its carbon can also become graphite with no barrier, which may be too easy, the precursor alone still stops up to 650 °C in rev-vdW-DF2. Other residues, or fragments that don't reach bare C, can still shut the face, so that is no sign of stability either. RhF3 leaves as fast as its vapour pressure in the model allows at 400 to 450 °C in rev-vdW-DF2; 500 to 600 °C in r²SCAN+rVV10; 450 to 500 °C in optB88-vdW. That rate is an upper bound, and the pressure can be several powers of ten off, so any etching, onset or end of growth there is unsure. At 300 to 325 °C in RPBE the cycles don't settle, but swing, and their mean is given. Such swings need the model's uniform layer, and may not be real.", "rev-vdW-DF2": 448.0, "r²SCAN+rVV10": 448.0, "optB88-vdW": 448.0, "RPBE": 573.0}, {"member": "CH3CH2OH", "note": "None up to 923 K in rev-vdW-DF2, r²SCAN+rVV10, optB88-vdW and RPBE. The cycles already deposit from 823 K in rev-vdW-DF2 (solid C), 873 K in r²SCAN+rVV10 (solid C) and 798 K in optB88-vdW (solid C), and only the favouring of that solid keeps this from counting. How much of it would form wasn't calculated. The precursor's carbon has no sink in the model's main runs, so any that stays shuts the face, and limits the growth by assumption. A lack of deposition by the precursor alone, or a window's upper end, is therefore no sign that it's stable. In the other limit, if its carbon can also become graphite with no barrier, which may be too easy, the precursor alone still stops up to 650 °C in rev-vdW-DF2. Other residues, or fragments that don't reach bare C, can still shut the face, so that is no sign of stability either."}, {"member": "CH3OH", "note": "None up to 923 K in rev-vdW-DF2, r²SCAN+rVV10, optB88-vdW and RPBE. The cycles already deposit from 823 K in rev-vdW-DF2 (solid C), 823 K in r²SCAN+rVV10 (solid C) and 823 K in optB88-vdW (solid C), and only the favouring of that solid keeps this from counting. How much of it would form wasn't calculated. The precursor's carbon has no sink in the model's main runs, so any that stays shuts the face, and limits the growth by assumption. A lack of deposition by the precursor alone, or a window's upper end, is therefore no sign that it's stable. In the other limit, if its carbon can also become graphite with no barrier, which may be too easy, the precursor alone still stops up to 650 °C in rev-vdW-DF2. Other residues, or fragments that don't reach bare C, can still shut the face, so that is no sign of stability either."}, {"member": "H2", "note": "The cycles already deposit from 398 K in rev-vdW-DF2 (solid C) and 398 K in optB88-vdW (solid C), and only the favouring of that solid keeps this from counting. How much of it would form wasn't calculated. At 300 °C rev-vdW-DF2 favours solid C after Rh(hfac)(CO)2, by 0.74 eV an atom. The model keeps such atoms on top, for another dose to remove, so a real film may be less pure, or that solid. The precursor's carbon has no sink in the model's main runs, so any that stays shuts the face, and limits the growth by assumption. A lack of deposition by the precursor alone, or a window's upper end, is therefore no sign that it's stable. In the other limit, if its carbon can also become graphite with no barrier, which may be too easy, the precursor alone still stops up to 650 °C in rev-vdW-DF2. Other residues, or fragments that don't reach bare C, can still shut the face, so that is no sign of stability either. At 300 to 325 °C in RPBE the cycles don't settle, but swing, and their mean is given. Such swings need the model's uniform layer, and may not be real.", "rev-vdW-DF2": 423.0, "r²SCAN+rVV10": 448.0, "optB88-vdW": 423.0, "RPBE": 573.0}, {"member": "H2O", "note": "With shared crowding, 748 K. The cycles already deposit from 473 K in rev-vdW-DF2 (solid C), 498 K in r²SCAN+rVV10 (solid C), 473 K in optB88-vdW (solid C) and 573 K in RPBE (solid C), and only the favouring of that solid keeps this from counting. How much of it would form wasn't calculated. At 350 °C rev-vdW-DF2 favours solid RhF3 after Rh(hfac)(CO)2, by 0.03 eV an atom. The model keeps such atoms on top, for another dose to remove, so a real film may be less pure, or that solid. The precursor's carbon has no sink in the model's main runs, so any that stays shuts the face, and limits the growth by assumption. A lack of deposition by the precursor alone, or a window's upper end, is therefore no sign that it's stable. In the other limit, if its carbon can also become graphite with no barrier, which may be too easy, the precursor alone still stops up to 650 °C in rev-vdW-DF2. Other residues, or fragments that don't reach bare C, can still shut the face, so that is no sign of stability either.", "rev-vdW-DF2": 548.0, "r²SCAN+rVV10": 598.0, "optB88-vdW": 573.0, "RPBE": 598.0}, {"member": "H2O2", "note": "With shared crowding, 723 K. The cycles already deposit from 473 K in rev-vdW-DF2 (solid C), 423 K in r²SCAN+rVV10 (solid C) and 498 K in RPBE (solid C), and only the favouring of that solid keeps this from counting. How much of it would form wasn't calculated. At 325 °C rev-vdW-DF2 favours solid C after Rh(hfac)(CO)2, by 0.30 eV an atom; and RhO2 after H2O2, by 0.10 eV an atom. The model keeps such atoms on top, for another dose to remove, so a real film may be less pure, or that solid. Its outcome depends on steps whose tops weren't found. The precursor's carbon has no sink in the model's main runs, so any that stays shuts the face, and limits the growth by assumption. A lack of deposition by the precursor alone, or a window's upper end, is therefore no sign that it's stable. In the other limit, if its carbon can also become graphite with no barrier, which may be too easy, the precursor alone still stops up to 650 °C in rev-vdW-DF2. Other residues, or fragments that don't reach bare C, can still shut the face, so that is no sign of stability either. ", "rev-vdW-DF2": 523.0, "r²SCAN+rVV10": 523.0, "optB88-vdW": 598.0, "RPBE": 523.0}, {"member": "HCHO", "note": "None up to 923 K in RPBE. The cycles already deposit from 523 K in rev-vdW-DF2 (solid C), 498 K in r²SCAN+rVV10 (solid C) and 498 K in optB88-vdW (solid C), and only the favouring of that solid keeps this from counting. How much of it would form wasn't calculated. The precursor's carbon has no sink in the model's main runs, so any that stays shuts the face, and limits the growth by assumption. A lack of deposition by the precursor alone, or a window's upper end, is therefore no sign that it's stable. In the other limit, if its carbon can also become graphite with no barrier, which may be too easy, the precursor alone still stops up to 650 °C in rev-vdW-DF2. Other residues, or fragments that don't reach bare C, can still shut the face, so that is no sign of stability either. ", "rev-vdW-DF2": 698.0, "r²SCAN+rVV10": 748.0, "optB88-vdW": 698.0}, {"member": "HCOOH", "note": "With shared crowding, 623 K. The cycles already deposit from 523 K in rev-vdW-DF2 (solid C), 548 K in r²SCAN+rVV10 (solid C) and 498 K in optB88-vdW (solid C), and only the favouring of that solid keeps this from counting. How much of it would form wasn't calculated. At 400 °C rev-vdW-DF2 favours solid RhF3 after Rh(hfac)(CO)2, by 0.03 eV an atom; and C after HCOOH, by 0.07 eV an atom. The model keeps such atoms on top, for another dose to remove, so a real film may be less pure, or that solid. The precursor's carbon has no sink in the model's main runs, so any that stays shuts the face, and limits the growth by assumption. A lack of deposition by the precursor alone, or a window's upper end, is therefore no sign that it's stable. In the other limit, if its carbon can also become graphite with no barrier, which may be too easy, the precursor alone still stops up to 650 °C in rev-vdW-DF2. Other residues, or fragments that don't reach bare C, can still shut the face, so that is no sign of stability either. At 475 °C in RPBE the cycles don't settle, but swing, and their mean is given. Such swings need the model's uniform layer, and may not be real.", "rev-vdW-DF2": 673.0, "r²SCAN+rVV10": 698.0, "optB88-vdW": 648.0, "RPBE": 748.0}, {"member": "HI and then H2", "note": "With shared crowding, 623 K. The cycles already deposit from 398 K in rev-vdW-DF2 (solid C) and 398 K in optB88-vdW (solid C), and only the favouring of that solid keeps this from counting. How much of it would form wasn't calculated. At 275 °C rev-vdW-DF2 favours solid C after Rh(hfac)(CO)2, by 0.78 eV an atom; and C after HI, by 0.43 eV an atom. The model keeps such atoms on top, for another dose to remove, so a real film may be less pure, or that solid. The precursor's carbon has no sink in the model's main runs, so any that stays shuts the face, and limits the growth by assumption. A lack of deposition by the precursor alone, or a window's upper end, is therefore no sign that it's stable. In the other limit, if its carbon can also become graphite with no barrier, which may be too easy, the precursor alone still stops up to 650 °C in rev-vdW-DF2. Other residues, or fragments that don't reach bare C, can still shut the face, so that is no sign of stability either. RhF3 leaves as fast as its vapour pressure in the model allows at 400 to 450 °C in rev-vdW-DF2; 500 to 600 °C in r²SCAN+rVV10; 450 to 500 °C in optB88-vdW. That rate is an upper bound, and the pressure can be several powers of ten off, so any etching, onset or end of growth there is unsure. At 275 to 325 °C in RPBE the cycles don't settle, but swing, and their mean is given. Such swings need the model's uniform layer, and may not be real.", "rev-vdW-DF2": 423.0, "r²SCAN+rVV10": 448.0, "optB88-vdW": 423.0, "RPBE": 573.0}, {"member": "N2H4", "note": "With shared crowding, 723 K. The cycles already deposit from 448 K in rev-vdW-DF2 (solid C), 548 K in r²SCAN+rVV10 (solid C) and 448 K in optB88-vdW (solid C), and only the favouring of that solid keeps this from counting. How much of it would form wasn't calculated. At 350 °C rev-vdW-DF2 favours solid RhF3 after Rh(hfac)(CO)2, by 0.03 eV an atom. The model keeps such atoms on top, for another dose to remove, so a real film may be less pure, or that solid. The precursor's carbon has no sink in the model's main runs, so any that stays shuts the face, and limits the growth by assumption. A lack of deposition by the precursor alone, or a window's upper end, is therefore no sign that it's stable. In the other limit, if its carbon can also become graphite with no barrier, which may be too easy, the precursor alone still stops up to 650 °C in rev-vdW-DF2. Other residues, or fragments that don't reach bare C, can still shut the face, so that is no sign of stability either. At 325 °C in RPBE the cycles don't settle, but swing, and their mean is given. Such swings need the model's uniform layer, and may not be real.", "rev-vdW-DF2": 573.0, "r²SCAN+rVV10": 598.0, "optB88-vdW": 573.0, "RPBE": 598.0}, {"member": "N2O", "note": "None up to 923 K in RPBE. With shared crowding, 723 K. At 300 °C rev-vdW-DF2 favours solid C after Rh(hfac)(CO)2, by 0.35 eV an atom; and RhO2 after N2O, by 0.03 eV an atom. The model keeps such atoms on top, for another dose to remove, so a real film may be less pure, or that solid. The precursor's carbon has no sink in the model's main runs, so any that stays shuts the face, and limits the growth by assumption. A lack of deposition by the precursor alone, or a window's upper end, is therefore no sign that it's stable. In the other limit, if its carbon can also become graphite with no barrier, which may be too easy, the precursor alone still stops up to 650 °C in rev-vdW-DF2. Other residues, or fragments that don't reach bare C, can still shut the face, so that is no sign of stability either. ", "rev-vdW-DF2": 473.0, "r²SCAN+rVV10": 498.0, "optB88-vdW": 473.0}, {"member": "NH3", "note": "With shared crowding, 673 K. The cycles already deposit from 498 K in rev-vdW-DF2 (solid C), 523 K in r²SCAN+rVV10 (solid C) and 548 K in optB88-vdW (solid C), and only the favouring of that solid keeps this from counting. How much of it would form wasn't calculated. At 375 °C rev-vdW-DF2 favours solid RhF3 after Rh(hfac)(CO)2, by 0.03 eV an atom. The model keeps such atoms on top, for another dose to remove, so a real film may be less pure, or that solid. The precursor's carbon has no sink in the model's main runs, so any that stays shuts the face, and limits the growth by assumption. A lack of deposition by the precursor alone, or a window's upper end, is therefore no sign that it's stable. In the other limit, if its carbon can also become graphite with no barrier, which may be too easy, the precursor alone still stops up to 650 °C in rev-vdW-DF2. Other residues, or fragments that don't reach bare C, can still shut the face, so that is no sign of stability either.", "rev-vdW-DF2": 598.0, "r²SCAN+rVV10": 648.0, "optB88-vdW": 598.0, "RPBE": 873.0}, {"member": "NH3 and then H2", "note": "With shared crowding, 423 K. The cycles already deposit from 398 K in rev-vdW-DF2 (solid C) and 398 K in optB88-vdW (solid C), and only the favouring of that solid keeps this from counting. How much of it would form wasn't calculated. At 300 °C rev-vdW-DF2 favours solid C after Rh(hfac)(CO)2, by 0.70 eV an atom; and C after NH3, by 0.37 eV an atom. The model keeps such atoms on top, for another dose to remove, so a real film may be less pure, or that solid. The precursor's carbon has no sink in the model's main runs, so any that stays shuts the face, and limits the growth by assumption. A lack of deposition by the precursor alone, or a window's upper end, is therefore no sign that it's stable. In the other limit, if its carbon can also become graphite with no barrier, which may be too easy, the precursor alone still stops up to 650 °C in rev-vdW-DF2. Other residues, or fragments that don't reach bare C, can still shut the face, so that is no sign of stability either. At 300 to 325 °C in RPBE the cycles don't settle, but swing, and their mean is given. Such swings need the model's uniform layer, and may not be real.", "rev-vdW-DF2": 448.0, "r²SCAN+rVV10": 448.0, "optB88-vdW": 423.0, "RPBE": 573.0}, {"member": "O2", "note": "None up to 923 K in RPBE. With shared crowding, 723 K. At 375 °C rev-vdW-DF2 favours solid C after Rh(hfac)(CO)2, by 0.12 eV an atom; and RhO2 after O2, by 0.37 eV an atom. The model keeps such atoms on top, for another dose to remove, so a real film may be less pure, or that solid. The precursor's carbon has no sink in the model's main runs, so any that stays shuts the face, and limits the growth by assumption. A lack of deposition by the precursor alone, or a window's upper end, is therefore no sign that it's stable. In the other limit, if its carbon can also become graphite with no barrier, which may be too easy, the precursor alone still stops up to 650 °C in rev-vdW-DF2. Other residues, or fragments that don't reach bare C, can still shut the face, so that is no sign of stability either. RhO2 leaves as fast as its vapour pressure in the model allows at 350 to 400 °C in RPBE. That rate is an upper bound, and the pressure can be several powers of ten off, so any etching, onset or end of growth there is unsure. Up to 400 °C the film is etched as RhO2 in only some functionals (375 to 400 °C in RPBE), so that may be their error. At 375 °C that gas's vapour pressure is about 1e-17 Pa in rev-vdW-DF2, 1e-23 Pa in r²SCAN+rVV10, 1e-18 Pa in optB88-vdW and 1e-5 Pa in RPBE.", "rev-vdW-DF2": 623.0, "r²SCAN+rVV10": 598.0, "optB88-vdW": 623.0}, {"member": "O2 and then CH3OH", "note": "None up to 923 K in RPBE. With shared crowding, 698 K. The cycles already deposit from 398 K in rev-vdW-DF2 (solid C) and 398 K in r²SCAN+rVV10 (solid C), and only the favouring of that solid keeps this from counting. How much of it would form wasn't calculated. At 300 °C rev-vdW-DF2 favours solid C after Rh(hfac)(CO)2, by 0.72 eV an atom; and RhO2 after O2, by 0.40 eV an atom; and C after CH3OH, by 0.21 eV an atom. The model keeps such atoms on top, for another dose to remove, so a real film may be less pure, or that solid. The precursor's carbon has no sink in the model's main runs, so any that stays shuts the face, and limits the growth by assumption. A lack of deposition by the precursor alone, or a window's upper end, is therefore no sign that it's stable. In the other limit, if its carbon can also become graphite with no barrier, which may be too easy, the precursor alone still stops up to 650 °C in rev-vdW-DF2. Other residues, or fragments that don't reach bare C, can still shut the face, so that is no sign of stability either. RhO2 leaves as fast as its vapour pressure in the model allows at 350 to 400 °C in RPBE. That rate is an upper bound, and the pressure can be several powers of ten off, so any etching, onset or end of growth there is unsure. Up to 400 °C the film is etched as RhO2 in only some functionals (375 to 400 °C in RPBE), so that may be their error. At 375 °C that gas's vapour pressure is about 1e-17 Pa in rev-vdW-DF2, 1e-23 Pa in r²SCAN+rVV10, 1e-18 Pa in optB88-vdW and 1e-5 Pa in RPBE.", "rev-vdW-DF2": 448.0, "r²SCAN+rVV10": 498.0, "optB88-vdW": 423.0}, {"member": "O2 and then H2", "note": "With shared crowding, 398 K. The cycles already deposit from 323 K in rev-vdW-DF2 (solid C), and only the favouring of that solid keeps this from counting. How much of it would form wasn't calculated. At 250 °C rev-vdW-DF2 favours solid C after Rh(hfac)(CO)2, by 0.76 eV an atom; and RhO2 after O2, by 0.37 eV an atom. The model keeps such atoms on top, for another dose to remove, so a real film may be less pure, or that solid. Its outcome depends on steps whose tops weren't found. The precursor's carbon has no sink in the model's main runs, so any that stays shuts the face, and limits the growth by assumption. A lack of deposition by the precursor alone, or a window's upper end, is therefore no sign that it's stable. In the other limit, if its carbon can also become graphite with no barrier, which may be too easy, the precursor alone still stops up to 650 °C in rev-vdW-DF2. Other residues, or fragments that don't reach bare C, can still shut the face, so that is no sign of stability either. RhO2 leaves as fast as its vapour pressure in the model allows at 350 to 400 °C in RPBE. That rate is an upper bound, and the pressure can be several powers of ten off, so any etching, onset or end of growth there is unsure. Up to 400 °C the film is etched as RhO2 in only some functionals (400 °C in RPBE), so that may be their error. At 400 °C that gas's vapour pressure is about 1e-16 Pa in rev-vdW-DF2, 1e-21 Pa in r²SCAN+rVV10, 1e-17 Pa in optB88-vdW and 1e-4 Pa in RPBE.", "rev-vdW-DF2": 348.0, "r²SCAN+rVV10": 373.0, "optB88-vdW": 398.0, "RPBE": 473.0}, {"member": "O2 and then NH3", "note": "None up to 923 K in RPBE. With shared crowding, 673 K. At 375 °C rev-vdW-DF2 favours solid C after Rh(hfac)(CO)2, by 0.13 eV an atom; and RhO2 after O2, by 0.37 eV an atom; and RhO2 after NH3, by 0.16 eV an atom. The model keeps such atoms on top, for another dose to remove, so a real film may be less pure, or that solid. The precursor's carbon has no sink in the model's main runs, so any that stays shuts the face, and limits the growth by assumption. A lack of deposition by the precursor alone, or a window's upper end, is therefore no sign that it's stable. In the other limit, if its carbon can also become graphite with no barrier, which may be too easy, the precursor alone still stops up to 650 °C in rev-vdW-DF2. Other residues, or fragments that don't reach bare C, can still shut the face, so that is no sign of stability either. RhO2 leaves as fast as its vapour pressure in the model allows at 350 to 400 °C in RPBE. That rate is an upper bound, and the pressure can be several powers of ten off, so any etching, onset or end of growth there is unsure. Up to 400 °C the film is etched as RhO2 in only some functionals (375 to 400 °C in RPBE), so that may be their error. At 375 °C that gas's vapour pressure is about 1e-17 Pa in rev-vdW-DF2, 1e-23 Pa in r²SCAN+rVV10, 1e-18 Pa in optB88-vdW and 1e-5 Pa in RPBE.", "rev-vdW-DF2": 623.0, "r²SCAN+rVV10": 598.0, "optB88-vdW": 623.0}, {"member": "O3", "note": "None up to 923 K in RPBE. With shared crowding, 723 K. The cycles already deposit from 598 K in r²SCAN+rVV10 (solid Rh2O3), and only the favouring of that solid keeps this from counting. How much of it would form wasn't calculated. At 400 °C rev-vdW-DF2 favours solid C after Rh(hfac)(CO)2, by 0.03 eV an atom; and RhO2 after O3, by 1.05 eV an atom. The model keeps such atoms on top, for another dose to remove, so a real film may be less pure, or that solid. The precursor's carbon has no sink in the model's main runs, so any that stays shuts the face, and limits the growth by assumption. A lack of deposition by the precursor alone, or a window's upper end, is therefore no sign that it's stable. In the other limit, if its carbon can also become graphite with no barrier, which may be too easy, the precursor alone still stops up to 650 °C in rev-vdW-DF2. Other residues, or fragments that don't reach bare C, can still shut the face, so that is no sign of stability either. RhO2 leaves as fast as its vapour pressure in the model allows at 350 °C in RPBE. That rate is an upper bound, and the pressure can be several powers of ten off, so any etching, onset or end of growth there is unsure.", "rev-vdW-DF2": 648.0, "r²SCAN+rVV10": 623.0, "optB88-vdW": 648.0}, {"member": "O3 and then H2", "note": "Perhaps lower in rev-vdW-DF2. With shared crowding, 548 K. At 225 °C rev-vdW-DF2 favours solid C after Rh(hfac)(CO)2, by 0.74 eV an atom; and RhO2 after O3, by 1.27 eV an atom. The model keeps such atoms on top, for another dose to remove, so a real film may be less pure, or that solid. The precursor's carbon has no sink in the model's main runs, so any that stays shuts the face, and limits the growth by assumption. A lack of deposition by the precursor alone, or a window's upper end, is therefore no sign that it's stable. In the other limit, if its carbon can also become graphite with no barrier, which may be too easy, the precursor alone still stops up to 650 °C in rev-vdW-DF2. Other residues, or fragments that don't reach bare C, can still shut the face, so that is no sign of stability either.", "rev-vdW-DF2": 323.0, "r²SCAN+rVV10": 348.0, "optB88-vdW": 373.0, "RPBE": 373.0}, {"member": "Si2H6", "note": "None up to 923 K in rev-vdW-DF2, r²SCAN+rVV10, optB88-vdW and RPBE. The precursor's carbon has no sink in the model's main runs, so any that stays shuts the face, and limits the growth by assumption. A lack of deposition by the precursor alone, or a window's upper end, is therefore no sign that it's stable. In the other limit, if its carbon can also become graphite with no barrier, which may be too easy, the precursor alone still stops up to 650 °C in rev-vdW-DF2. Other residues, or fragments that don't reach bare C, can still shut the face, so that is no sign of stability either."}, {"member": "SiH4", "note": "None up to 923 K in rev-vdW-DF2, r²SCAN+rVV10, optB88-vdW and RPBE. The precursor's carbon has no sink in the model's main runs, so any that stays shuts the face, and limits the growth by assumption. A lack of deposition by the precursor alone, or a window's upper end, is therefore no sign that it's stable. In the other limit, if its carbon can also become graphite with no barrier, which may be too easy, the precursor alone still stops up to 650 °C in rev-vdW-DF2. Other residues, or fragments that don't reach bare C, can still shut the face, so that is no sign of stability either."}, {"member": "Zn(C2H5)2", "note": "None up to 923 K in rev-vdW-DF2, r²SCAN+rVV10, optB88-vdW and RPBE. The cycles already deposit from 598 K in rev-vdW-DF2 (solid C), 923 K in r²SCAN+rVV10 (solid C) and 548 K in optB88-vdW (solid C), and only the favouring of that solid keeps this from counting. How much of it would form wasn't calculated. The precursor's carbon has no sink in the model's main runs, so any that stays shuts the face, and limits the growth by assumption. A lack of deposition by the precursor alone, or a window's upper end, is therefore no sign that it's stable. In the other limit, if its carbon can also become graphite with no barrier, which may be too easy, the precursor alone still stops up to 650 °C in rev-vdW-DF2. Other residues, or fragments that don't reach bare C, can still shut the face, so that is no sign of stability either. Zn leaves as fast as its vapour pressure in the model allows at 50 °C in rev-vdW-DF2; 200 to 650 °C in r²SCAN+rVV10. That rate is an upper bound, and the pressure can be several powers of ten off, so any etching, onset or end of growth there is unsure. Near or below the simulated amounts of CHC*, DFT's layers rebuild the face or react, so their saturation is unsure, and a real face may go on reacting."}, {"member": "chd", "note": "None up to 923 K in rev-vdW-DF2, optB88-vdW and RPBE. The cycles already deposit from 398 K in rev-vdW-DF2 (solid C), 423 K in r²SCAN+rVV10 (solid C) and 398 K in optB88-vdW (solid C), and only the favouring of that solid keeps this from counting. How much of it would form wasn't calculated. The precursor's carbon has no sink in the model's main runs, so any that stays shuts the face, and limits the growth by assumption. A lack of deposition by the precursor alone, or a window's upper end, is therefore no sign that it's stable. In the other limit, if its carbon can also become graphite with no barrier, which may be too easy, the precursor alone still stops up to 650 °C in rev-vdW-DF2. Other residues, or fragments that don't reach bare C, can still shut the face, so that is no sign of stability either.", "r²SCAN+rVV10": 448.0}], "agreement": {"margin": 25.0, "all methods but RPBE": {"on_each_member's_sign": {"agree": 17, "disagree": 0}, "on_each_pair's_order": {"agree": 92, "disagree": 0, "too_close_to_tell": 44}}, "all methods": {"on_each_member's_sign": {"agree": 18, "disagree": 0}, "on_each_pair's_order": {"agree": 81, "disagree": 9, "too_close_to_tell": 57}}, "r²SCAN+rVV10 against rev-vdW-DF2": {"on_each_member's_sign": {"agree": 17, "disagree": 0}, "on_each_pair's_order": {"agree": 103, "disagree": 0, "too_close_to_tell": 33}, "mean_difference": 17.6, "mean_absolute_difference_as_percent_of_the_mean_size": 5.1, "mean_absolute_difference_in_changes_between_members_as_percent_of_their_mean_size": 22.0}, "optB88-vdW against rev-vdW-DF2": {"on_each_member's_sign": {"agree": 17, "disagree": 0}, "on_each_pair's_order": {"agree": 101, "disagree": 0, "too_close_to_tell": 35}, "mean_difference": 7.35, "mean_absolute_difference_as_percent_of_the_mean_size": 3.1, "mean_absolute_difference_in_changes_between_members_as_percent_of_their_mean_size": 20.9}, "RPBE against rev-vdW-DF2": {"on_each_member's_sign": {"agree": 12, "disagree": 0}, "on_each_pair's_order": {"agree": 34, "disagree": 9, "too_close_to_tell": 23}, "mean_difference": 81.2, "mean_absolute_difference_as_percent_of_the_mean_size": 21.9, "mean_absolute_difference_in_changes_between_members_as_percent_of_their_mean_size": 80.9}}}, {"quantity": "the width of the film's window of self-limited growth up to 400 °C, in K (25 for each temperature in it)", "methods_and_checks": ["Our own mean-field simulations of thermal ALD on one face of the film, every 25 °C from 50 to 650 °C, with rate constants from plane-wave DFT: rev-vdW-DF2's structures and vibrations, and each functional's single points. Doses are 10 Pa of the precursor for 2 s and 100 Pa of each co-reactant for 10 s. optB88-vdW is close kin to rev-vdW-DF2, and RPBE has no dispersion, which can give a molecule a false barrier to landing. The model has only the film's own surface and buries free carbon only where a quantity says so, so it can miss the decomposition that ends a real window. It assumes that by-products never return, so that an uphill cycle can run, that a dose of Si or B limits itself, and that just one layer of a compound film can react in a cycle, and mixes freely. It also assumes that H and a co-reactant's own species don't crowd the precursor's, though in DFT's layers they do. Many windows rest on that, so a note gives rev-vdW-DF2's value with shared crowding where it differs. Each cycle has its own list of steps, whose choice can change a carbon-bearing precursor's growth hundreds of times, and decide whether there is any. A full layer can jam, since a step's products need their whole size in it, which can give a false lack of growth. Growth can be very sensitive to those sizes: making one residue 7% smaller cut one cycle's a hundredfold, and giving fragments that differ only in H their own sizes, in place of one, moved some onsets by over 200 K, in several functionals alike. Growth counts as the film's where it's near its composition, the precursor doesn't go on depositing with its residues, and no one foreign solid stays favoured, with over one atom a nm² of its foreign elements on the face, through all the doses (in unlimited growth, the precursor's) of the last cycle, or of most of the last ones where they swing. One usually is after some dose, so a real film may be impure. Growth doesn't count as self-limited where a longer dose of the precursor, or of a co-reactant with Al or Zn, was found to raise the deposit steeply, to several layers. All four functionals put every checked deposition from a halide, a carbonyl or RuO4 too far uphill, by about half of its enthalpy's mean size, so a lack of growth, or etching, may be false even where they agree. This model missed our pass mark against published processes (70% of each outcome right, and temperatures within 50 K, better than guessing their median and 75% in order). So did an earlier version, whose cases guided its changes. It ran at its own doses, on flat faces, and is fitted to no case, but wasn't built blind to any. Growth counted, self-limited or not, at any temperature that the paper tried, unless one foreign solid stayed favoured. The figures are rev-vdW-DF2's. Its new cases are too few for a pass. Of 6 processes that grew the metal, it grew it in 3, but all of those are just old cases with one more dose. In 6 that grew an oxide or a nitride, it grew no metal, but nothing else either. For 7 precursors, its temperatures of decomposition were a mean 219 K from the published ones (42% of the absolute temperature; +162 K with its sign), or 120 K (23%; +40 K) if their carbon can become graphite, against 85 K for guessing their median. Many of the published ones are only upper bounds, and one is disputed. On the old cases, which are no test of the changes, it grew the metal in 19 of the 24 that did (RPBE in 4, and rev-vdW-DF2 in 2 if every adsorbate crowds every other), and wrongly in 3 of the 11 that didn't. It was off by 78 K (16%; +58 K) in 18 lowest reported temperatures of growth, against 47 K for guessing, and by 267 K (50%; +255 K) in 8 of decomposition, or 126 K (24%; +37 K) with graphite, against 86 K. Temperatures outside 50 to 650 °C count as those ends, and without graphite 9 of the 15 precursors didn't decompose below 650 °C. Most of the processes that grew the metal burn the ligands of Ru, Rh or Ir, and none confirms the model's growth from a chloride, or of a silicide or an aluminide. The model also missed our pass mark on published processes for Co, Cu, Ni, Pt, W and four nitrides, with no silicide or aluminide among them. They were listed beforehand, but the model was then changed after runs on closely related cycles, and a few weren't calculated. In rev-vdW-DF2 it grew the metal in 13 of 15 that did (7 if every adsorbate crowds every other, and 4 in RPBE), though two of those were only a Cu precursor's own decomposition. The count stayed at 13 until more of nitrogen's steps were added, which made it 14, but that came after these results had been seen, so the gain is no test. It grew the metal in just 2 of 12 more that had been set aside as poorer tests. It grew a conducting nitride in 2 of 10 that did, and only from 450 °C. Of 28 that gave an oxide, another nitride or nothing, it wrongly grew the conductor in 11 (4 with that crowding), and nothing in 14. With O₂ or O₃ as the only co-reactant, all 12 processes of Co, Cu, Ni and W really gave oxides, but it gave the metal in 7. It was off by a mean 122 K (23% of the absolute temperature; +89 K with its sign) in 11 lowest reported temperatures of growth, most of all on the nitrides, against 79 K for guessing their median. In 11 temperatures of decomposition, many only bounds and none on Cu or Ni, it was off by 264 K (51%; +264 K), or 135 K (26%; +84 K) with graphite, against 66 K. Those figures count as 650 °C the 2 that didn't grow below that, and the 7 that didn't decompose (1 with graphite)."], "members": [{"member": "(CH3)2NNH2", "note": "The precursor's carbon has no sink in the model's main runs, so any that stays shuts the face, and limits the growth by assumption. A lack of deposition by the precursor alone, or a window's upper end, is therefore no sign that it's stable. In the other limit, if its carbon can also become graphite with no barrier, which may be too easy, the precursor alone still stops up to 650 °C in rev-vdW-DF2. Other residues, or fragments that don't reach bare C, can still shut the face, so that is no sign of stability either. ", "rev-vdW-DF2": 0.0, "r²SCAN+rVV10": 0.0, "optB88-vdW": 0.0, "RPBE": 150.0}, {"member": "(CH3)3CNH2", "note": "The precursor's carbon has no sink in the model's main runs, so any that stays shuts the face, and limits the growth by assumption. A lack of deposition by the precursor alone, or a window's upper end, is therefore no sign that it's stable. In the other limit, if its carbon can also become graphite with no barrier, which may be too easy, the precursor alone still stops up to 650 °C in rev-vdW-DF2. Other residues, or fragments that don't reach bare C, can still shut the face, so that is no sign of stability either.", "rev-vdW-DF2": 0.0, "r²SCAN+rVV10": 0.0, "optB88-vdW": 0.0, "RPBE": 0.0}, {"member": "Al(CH3)3", "note": "The precursor's carbon has no sink in the model's main runs, so any that stays shuts the face, and limits the growth by assumption. A lack of deposition by the precursor alone, or a window's upper end, is therefore no sign that it's stable. In the other limit, if its carbon can also become graphite with no barrier, which may be too easy, the precursor alone still stops up to 650 °C in rev-vdW-DF2. Other residues, or fragments that don't reach bare C, can still shut the face, so that is no sign of stability either. Near or below the simulated amounts of CHC*, DFT's layers rebuild the face or react, so their saturation is unsure, and a real face may go on reacting.", "rev-vdW-DF2": 0.0, "r²SCAN+rVV10": 0.0, "optB88-vdW": 0.0, "RPBE": 0.0}, {"member": "AlH3(N(CH3)3)", "note": "The precursor's carbon has no sink in the model's main runs, so any that stays shuts the face, and limits the growth by assumption. A lack of deposition by the precursor alone, or a window's upper end, is therefore no sign that it's stable. In the other limit, if its carbon can also become graphite with no barrier, which may be too easy, the precursor alone still stops up to 650 °C in rev-vdW-DF2. Other residues, or fragments that don't reach bare C, can still shut the face, so that is no sign of stability either.", "rev-vdW-DF2": 0.0, "r²SCAN+rVV10": 0.0, "optB88-vdW": 0.0, "RPBE": 0.0}, {"member": "B2H6", "note": "The precursor's carbon has no sink in the model's main runs, so any that stays shuts the face, and limits the growth by assumption. A lack of deposition by the precursor alone, or a window's upper end, is therefore no sign that it's stable. In the other limit, if its carbon can also become graphite with no barrier, which may be too easy, the precursor alone still stops up to 650 °C in rev-vdW-DF2. Other residues, or fragments that don't reach bare C, can still shut the face, so that is no sign of stability either. Near or below the simulated amounts of B*, DFT's layers rebuild the face or react, so their saturation is unsure, and a real face may go on reacting.", "rev-vdW-DF2": 0.0, "r²SCAN+rVV10": 0.0, "optB88-vdW": 0.0, "RPBE": 0.0}, {"member": "CH3CH(CH3)OH", "note": "The precursor's carbon has no sink in the model's main runs, so any that stays shuts the face, and limits the growth by assumption. A lack of deposition by the precursor alone, or a window's upper end, is therefore no sign that it's stable. In the other limit, if its carbon can also become graphite with no barrier, which may be too easy, the precursor alone still stops up to 650 °C in rev-vdW-DF2. Other residues, or fragments that don't reach bare C, can still shut the face, so that is no sign of stability either.", "rev-vdW-DF2": 0.0, "r²SCAN+rVV10": 0.0, "optB88-vdW": 0.0, "RPBE": 0.0}, {"member": "CH3CH2I and then H2", "note": "With shared crowding, 75 K. At 300 °C rev-vdW-DF2 favours solid C after Rh(hfac)(CO)2, by 0.78 eV an atom; and C after CH3CH2I, by 0.96 eV an atom. The model keeps such atoms on top, for another dose to remove, so a real film may be less pure, or that solid. The precursor's carbon has no sink in the model's main runs, so any that stays shuts the face, and limits the growth by assumption. A lack of deposition by the precursor alone, or a window's upper end, is therefore no sign that it's stable. In the other limit, if its carbon can also become graphite with no barrier, which may be too easy, the precursor alone still stops up to 650 °C in rev-vdW-DF2. Other residues, or fragments that don't reach bare C, can still shut the face, so that is no sign of stability either. RhF3 leaves as fast as its vapour pressure in the model allows at 400 to 450 °C in rev-vdW-DF2; 500 to 600 °C in r²SCAN+rVV10; 450 to 500 °C in optB88-vdW. That rate is an upper bound, and the pressure can be several powers of ten off, so any etching, onset or end of growth there is unsure. At 300 to 325 °C in RPBE the cycles don't settle, but swing, and their mean is given. Such swings need the model's uniform layer, and may not be real.", "rev-vdW-DF2": 250.0, "r²SCAN+rVV10": 250.0, "optB88-vdW": 250.0, "RPBE": 125.0}, {"member": "CH3CH2OH", "note": "The precursor's carbon has no sink in the model's main runs, so any that stays shuts the face, and limits the growth by assumption. A lack of deposition by the precursor alone, or a window's upper end, is therefore no sign that it's stable. In the other limit, if its carbon can also become graphite with no barrier, which may be too easy, the precursor alone still stops up to 650 °C in rev-vdW-DF2. Other residues, or fragments that don't reach bare C, can still shut the face, so that is no sign of stability either.", "rev-vdW-DF2": 0.0, "r²SCAN+rVV10": 0.0, "optB88-vdW": 0.0, "RPBE": 0.0}, {"member": "CH3OH", "note": "The precursor's carbon has no sink in the model's main runs, so any that stays shuts the face, and limits the growth by assumption. A lack of deposition by the precursor alone, or a window's upper end, is therefore no sign that it's stable. In the other limit, if its carbon can also become graphite with no barrier, which may be too easy, the precursor alone still stops up to 650 °C in rev-vdW-DF2. Other residues, or fragments that don't reach bare C, can still shut the face, so that is no sign of stability either.", "rev-vdW-DF2": 0.0, "r²SCAN+rVV10": 0.0, "optB88-vdW": 0.0, "RPBE": 0.0}, {"member": "H2", "note": "With shared crowding, 175 K. At 300 °C rev-vdW-DF2 favours solid C after Rh(hfac)(CO)2, by 0.74 eV an atom. The model keeps such atoms on top, for another dose to remove, so a real film may be less pure, or that solid. The precursor's carbon has no sink in the model's main runs, so any that stays shuts the face, and limits the growth by assumption. A lack of deposition by the precursor alone, or a window's upper end, is therefore no sign that it's stable. In the other limit, if its carbon can also become graphite with no barrier, which may be too easy, the precursor alone still stops up to 650 °C in rev-vdW-DF2. Other residues, or fragments that don't reach bare C, can still shut the face, so that is no sign of stability either. At 300 to 325 °C in RPBE the cycles don't settle, but swing, and their mean is given. Such swings need the model's uniform layer, and may not be real.", "rev-vdW-DF2": 250.0, "r²SCAN+rVV10": 250.0, "optB88-vdW": 275.0, "RPBE": 125.0}, {"member": "H2O", "note": "With shared crowding, 0 K. At 350 °C rev-vdW-DF2 favours solid RhF3 after Rh(hfac)(CO)2, by 0.03 eV an atom. The model keeps such atoms on top, for another dose to remove, so a real film may be less pure, or that solid. The precursor's carbon has no sink in the model's main runs, so any that stays shuts the face, and limits the growth by assumption. A lack of deposition by the precursor alone, or a window's upper end, is therefore no sign that it's stable. In the other limit, if its carbon can also become graphite with no barrier, which may be too easy, the precursor alone still stops up to 650 °C in rev-vdW-DF2. Other residues, or fragments that don't reach bare C, can still shut the face, so that is no sign of stability either.", "rev-vdW-DF2": 150.0, "r²SCAN+rVV10": 100.0, "optB88-vdW": 125.0, "RPBE": 100.0}, {"member": "H2O2", "note": "With shared crowding, 0 K. At 325 °C rev-vdW-DF2 favours solid C after Rh(hfac)(CO)2, by 0.30 eV an atom; and RhO2 after H2O2, by 0.10 eV an atom. The model keeps such atoms on top, for another dose to remove, so a real film may be less pure, or that solid. Its outcome depends on steps whose tops weren't found. The precursor's carbon has no sink in the model's main runs, so any that stays shuts the face, and limits the growth by assumption. A lack of deposition by the precursor alone, or a window's upper end, is therefore no sign that it's stable. In the other limit, if its carbon can also become graphite with no barrier, which may be too easy, the precursor alone still stops up to 650 °C in rev-vdW-DF2. Other residues, or fragments that don't reach bare C, can still shut the face, so that is no sign of stability either. ", "rev-vdW-DF2": 175.0, "r²SCAN+rVV10": 175.0, "optB88-vdW": 100.0, "RPBE": 175.0}, {"member": "HCHO", "note": "The precursor's carbon has no sink in the model's main runs, so any that stays shuts the face, and limits the growth by assumption. A lack of deposition by the precursor alone, or a window's upper end, is therefore no sign that it's stable. In the other limit, if its carbon can also become graphite with no barrier, which may be too easy, the precursor alone still stops up to 650 °C in rev-vdW-DF2. Other residues, or fragments that don't reach bare C, can still shut the face, so that is no sign of stability either. ", "rev-vdW-DF2": 0.0, "r²SCAN+rVV10": 0.0, "optB88-vdW": 0.0, "RPBE": 0.0}, {"member": "HCOOH", "note": "With shared crowding, 75 K. At 400 °C rev-vdW-DF2 favours solid RhF3 after Rh(hfac)(CO)2, by 0.03 eV an atom; and C after HCOOH, by 0.07 eV an atom. The model keeps such atoms on top, for another dose to remove, so a real film may be less pure, or that solid. The precursor's carbon has no sink in the model's main runs, so any that stays shuts the face, and limits the growth by assumption. A lack of deposition by the precursor alone, or a window's upper end, is therefore no sign that it's stable. In the other limit, if its carbon can also become graphite with no barrier, which may be too easy, the precursor alone still stops up to 650 °C in rev-vdW-DF2. Other residues, or fragments that don't reach bare C, can still shut the face, so that is no sign of stability either. At 475 °C in RPBE the cycles don't settle, but swing, and their mean is given. Such swings need the model's uniform layer, and may not be real.", "rev-vdW-DF2": 25.0, "r²SCAN+rVV10": 0.0, "optB88-vdW": 50.0, "RPBE": 0.0}, {"member": "HI and then H2", "note": "With shared crowding, 75 K. At 275 °C rev-vdW-DF2 favours solid C after Rh(hfac)(CO)2, by 0.78 eV an atom; and C after HI, by 0.43 eV an atom. The model keeps such atoms on top, for another dose to remove, so a real film may be less pure, or that solid. The precursor's carbon has no sink in the model's main runs, so any that stays shuts the face, and limits the growth by assumption. A lack of deposition by the precursor alone, or a window's upper end, is therefore no sign that it's stable. In the other limit, if its carbon can also become graphite with no barrier, which may be too easy, the precursor alone still stops up to 650 °C in rev-vdW-DF2. Other residues, or fragments that don't reach bare C, can still shut the face, so that is no sign of stability either. RhF3 leaves as fast as its vapour pressure in the model allows at 400 to 450 °C in rev-vdW-DF2; 500 to 600 °C in r²SCAN+rVV10; 450 to 500 °C in optB88-vdW. That rate is an upper bound, and the pressure can be several powers of ten off, so any etching, onset or end of growth there is unsure. At 275 to 325 °C in RPBE the cycles don't settle, but swing, and their mean is given. Such swings need the model's uniform layer, and may not be real.", "rev-vdW-DF2": 275.0, "r²SCAN+rVV10": 250.0, "optB88-vdW": 275.0, "RPBE": 125.0}, {"member": "N2H4", "note": "With shared crowding, 0 K. At 350 °C rev-vdW-DF2 favours solid RhF3 after Rh(hfac)(CO)2, by 0.03 eV an atom. The model keeps such atoms on top, for another dose to remove, so a real film may be less pure, or that solid. The precursor's carbon has no sink in the model's main runs, so any that stays shuts the face, and limits the growth by assumption. A lack of deposition by the precursor alone, or a window's upper end, is therefore no sign that it's stable. In the other limit, if its carbon can also become graphite with no barrier, which may be too easy, the precursor alone still stops up to 650 °C in rev-vdW-DF2. Other residues, or fragments that don't reach bare C, can still shut the face, so that is no sign of stability either. At 325 °C in RPBE the cycles don't settle, but swing, and their mean is given. Such swings need the model's uniform layer, and may not be real.", "rev-vdW-DF2": 125.0, "r²SCAN+rVV10": 100.0, "optB88-vdW": 125.0, "RPBE": 100.0}, {"member": "N2O", "note": "With shared crowding, 0 K. At 300 °C rev-vdW-DF2 favours solid C after Rh(hfac)(CO)2, by 0.35 eV an atom; and RhO2 after N2O, by 0.03 eV an atom. The model keeps such atoms on top, for another dose to remove, so a real film may be less pure, or that solid. The precursor's carbon has no sink in the model's main runs, so any that stays shuts the face, and limits the growth by assumption. A lack of deposition by the precursor alone, or a window's upper end, is therefore no sign that it's stable. In the other limit, if its carbon can also become graphite with no barrier, which may be too easy, the precursor alone still stops up to 650 °C in rev-vdW-DF2. Other residues, or fragments that don't reach bare C, can still shut the face, so that is no sign of stability either. ", "rev-vdW-DF2": 225.0, "r²SCAN+rVV10": 200.0, "optB88-vdW": 175.0, "RPBE": 0.0}, {"member": "NH3", "note": "With shared crowding, 25 K. At 375 °C rev-vdW-DF2 favours solid RhF3 after Rh(hfac)(CO)2, by 0.03 eV an atom. The model keeps such atoms on top, for another dose to remove, so a real film may be less pure, or that solid. The precursor's carbon has no sink in the model's main runs, so any that stays shuts the face, and limits the growth by assumption. A lack of deposition by the precursor alone, or a window's upper end, is therefore no sign that it's stable. In the other limit, if its carbon can also become graphite with no barrier, which may be too easy, the precursor alone still stops up to 650 °C in rev-vdW-DF2. Other residues, or fragments that don't reach bare C, can still shut the face, so that is no sign of stability either.", "rev-vdW-DF2": 100.0, "r²SCAN+rVV10": 50.0, "optB88-vdW": 100.0, "RPBE": 0.0}, {"member": "NH3 and then H2", "note": "With shared crowding, 125 K. At 300 °C rev-vdW-DF2 favours solid C after Rh(hfac)(CO)2, by 0.70 eV an atom; and C after NH3, by 0.37 eV an atom. The model keeps such atoms on top, for another dose to remove, so a real film may be less pure, or that solid. The precursor's carbon has no sink in the model's main runs, so any that stays shuts the face, and limits the growth by assumption. A lack of deposition by the precursor alone, or a window's upper end, is therefore no sign that it's stable. In the other limit, if its carbon can also become graphite with no barrier, which may be too easy, the precursor alone still stops up to 650 °C in rev-vdW-DF2. Other residues, or fragments that don't reach bare C, can still shut the face, so that is no sign of stability either. At 300 to 325 °C in RPBE the cycles don't settle, but swing, and their mean is given. Such swings need the model's uniform layer, and may not be real.", "rev-vdW-DF2": 250.0, "r²SCAN+rVV10": 250.0, "optB88-vdW": 225.0, "RPBE": 125.0}, {"member": "O2", "note": "With shared crowding, 0 K. At 375 °C rev-vdW-DF2 favours solid C after Rh(hfac)(CO)2, by 0.12 eV an atom; and RhO2 after O2, by 0.37 eV an atom. The model keeps such atoms on top, for another dose to remove, so a real film may be less pure, or that solid. The precursor's carbon has no sink in the model's main runs, so any that stays shuts the face, and limits the growth by assumption. A lack of deposition by the precursor alone, or a window's upper end, is therefore no sign that it's stable. In the other limit, if its carbon can also become graphite with no barrier, which may be too easy, the precursor alone still stops up to 650 °C in rev-vdW-DF2. Other residues, or fragments that don't reach bare C, can still shut the face, so that is no sign of stability either. RhO2 leaves as fast as its vapour pressure in the model allows at 350 to 400 °C in RPBE. That rate is an upper bound, and the pressure can be several powers of ten off, so any etching, onset or end of growth there is unsure. Up to 400 °C the film is etched as RhO2 in only some functionals (375 to 400 °C in RPBE), so that may be their error. At 375 °C that gas's vapour pressure is about 1e-17 Pa in rev-vdW-DF2, 1e-23 Pa in r²SCAN+rVV10, 1e-18 Pa in optB88-vdW and 1e-5 Pa in RPBE.", "rev-vdW-DF2": 75.0, "r²SCAN+rVV10": 100.0, "optB88-vdW": 75.0, "RPBE": 0.0}, {"member": "O2 and then CH3OH", "note": "With shared crowding, 0 K. At 300 °C rev-vdW-DF2 favours solid C after Rh(hfac)(CO)2, by 0.72 eV an atom; and RhO2 after O2, by 0.40 eV an atom; and C after CH3OH, by 0.21 eV an atom. The model keeps such atoms on top, for another dose to remove, so a real film may be less pure, or that solid. The precursor's carbon has no sink in the model's main runs, so any that stays shuts the face, and limits the growth by assumption. A lack of deposition by the precursor alone, or a window's upper end, is therefore no sign that it's stable. In the other limit, if its carbon can also become graphite with no barrier, which may be too easy, the precursor alone still stops up to 650 °C in rev-vdW-DF2. Other residues, or fragments that don't reach bare C, can still shut the face, so that is no sign of stability either. RhO2 leaves as fast as its vapour pressure in the model allows at 350 to 400 °C in RPBE. That rate is an upper bound, and the pressure can be several powers of ten off, so any etching, onset or end of growth there is unsure. Up to 400 °C the film is etched as RhO2 in only some functionals (375 to 400 °C in RPBE), so that may be their error. At 375 °C that gas's vapour pressure is about 1e-17 Pa in rev-vdW-DF2, 1e-23 Pa in r²SCAN+rVV10, 1e-18 Pa in optB88-vdW and 1e-5 Pa in RPBE.", "rev-vdW-DF2": 250.0, "r²SCAN+rVV10": 200.0, "optB88-vdW": 275.0, "RPBE": 0.0}, {"member": "O2 and then H2", "note": "With shared crowding, 275 K. At 250 °C rev-vdW-DF2 favours solid C after Rh(hfac)(CO)2, by 0.76 eV an atom; and RhO2 after O2, by 0.37 eV an atom. The model keeps such atoms on top, for another dose to remove, so a real film may be less pure, or that solid. Its outcome depends on steps whose tops weren't found. The precursor's carbon has no sink in the model's main runs, so any that stays shuts the face, and limits the growth by assumption. A lack of deposition by the precursor alone, or a window's upper end, is therefore no sign that it's stable. In the other limit, if its carbon can also become graphite with no barrier, which may be too easy, the precursor alone still stops up to 650 °C in rev-vdW-DF2. Other residues, or fragments that don't reach bare C, can still shut the face, so that is no sign of stability either. RhO2 leaves as fast as its vapour pressure in the model allows at 350 to 400 °C in RPBE. That rate is an upper bound, and the pressure can be several powers of ten off, so any etching, onset or end of growth there is unsure. Up to 400 °C the film is etched as RhO2 in only some functionals (400 °C in RPBE), so that may be their error. At 400 °C that gas's vapour pressure is about 1e-16 Pa in rev-vdW-DF2, 1e-21 Pa in r²SCAN+rVV10, 1e-17 Pa in optB88-vdW and 1e-4 Pa in RPBE.", "rev-vdW-DF2": 350.0, "r²SCAN+rVV10": 325.0, "optB88-vdW": 300.0, "RPBE": 175.0}, {"member": "O2 and then NH3", "note": "With shared crowding, 25 K. At 375 °C rev-vdW-DF2 favours solid C after Rh(hfac)(CO)2, by 0.13 eV an atom; and RhO2 after O2, by 0.37 eV an atom; and RhO2 after NH3, by 0.16 eV an atom. The model keeps such atoms on top, for another dose to remove, so a real film may be less pure, or that solid. The precursor's carbon has no sink in the model's main runs, so any that stays shuts the face, and limits the growth by assumption. A lack of deposition by the precursor alone, or a window's upper end, is therefore no sign that it's stable. In the other limit, if its carbon can also become graphite with no barrier, which may be too easy, the precursor alone still stops up to 650 °C in rev-vdW-DF2. Other residues, or fragments that don't reach bare C, can still shut the face, so that is no sign of stability either. RhO2 leaves as fast as its vapour pressure in the model allows at 350 to 400 °C in RPBE. That rate is an upper bound, and the pressure can be several powers of ten off, so any etching, onset or end of growth there is unsure. Up to 400 °C the film is etched as RhO2 in only some functionals (375 to 400 °C in RPBE), so that may be their error. At 375 °C that gas's vapour pressure is about 1e-17 Pa in rev-vdW-DF2, 1e-23 Pa in r²SCAN+rVV10, 1e-18 Pa in optB88-vdW and 1e-5 Pa in RPBE.", "rev-vdW-DF2": 75.0, "r²SCAN+rVV10": 100.0, "optB88-vdW": 75.0, "RPBE": 0.0}, {"member": "O3", "note": "With shared crowding, 0 K. At 400 °C rev-vdW-DF2 favours solid C after Rh(hfac)(CO)2, by 0.03 eV an atom; and RhO2 after O3, by 1.05 eV an atom. The model keeps such atoms on top, for another dose to remove, so a real film may be less pure, or that solid. The precursor's carbon has no sink in the model's main runs, so any that stays shuts the face, and limits the growth by assumption. A lack of deposition by the precursor alone, or a window's upper end, is therefore no sign that it's stable. In the other limit, if its carbon can also become graphite with no barrier, which may be too easy, the precursor alone still stops up to 650 °C in rev-vdW-DF2. Other residues, or fragments that don't reach bare C, can still shut the face, so that is no sign of stability either. RhO2 leaves as fast as its vapour pressure in the model allows at 350 °C in RPBE. That rate is an upper bound, and the pressure can be several powers of ten off, so any etching, onset or end of growth there is unsure.", "rev-vdW-DF2": 50.0, "r²SCAN+rVV10": 75.0, "optB88-vdW": 50.0, "RPBE": 0.0}, {"member": "O3 and then H2", "note": "With shared crowding, 150 K. At 225 °C rev-vdW-DF2 favours solid C after Rh(hfac)(CO)2, by 0.74 eV an atom; and RhO2 after O3, by 1.27 eV an atom. The model keeps such atoms on top, for another dose to remove, so a real film may be less pure, or that solid. The precursor's carbon has no sink in the model's main runs, so any that stays shuts the face, and limits the growth by assumption. A lack of deposition by the precursor alone, or a window's upper end, is therefore no sign that it's stable. In the other limit, if its carbon can also become graphite with no barrier, which may be too easy, the precursor alone still stops up to 650 °C in rev-vdW-DF2. Other residues, or fragments that don't reach bare C, can still shut the face, so that is no sign of stability either.", "rev-vdW-DF2": 375.0, "r²SCAN+rVV10": 350.0, "optB88-vdW": 325.0, "RPBE": 300.0}, {"member": "Si2H6", "note": "The precursor's carbon has no sink in the model's main runs, so any that stays shuts the face, and limits the growth by assumption. A lack of deposition by the precursor alone, or a window's upper end, is therefore no sign that it's stable. In the other limit, if its carbon can also become graphite with no barrier, which may be too easy, the precursor alone still stops up to 650 °C in rev-vdW-DF2. Other residues, or fragments that don't reach bare C, can still shut the face, so that is no sign of stability either.", "rev-vdW-DF2": 0.0, "r²SCAN+rVV10": 0.0, "optB88-vdW": 0.0, "RPBE": 0.0}, {"member": "SiH4", "note": "The precursor's carbon has no sink in the model's main runs, so any that stays shuts the face, and limits the growth by assumption. A lack of deposition by the precursor alone, or a window's upper end, is therefore no sign that it's stable. In the other limit, if its carbon can also become graphite with no barrier, which may be too easy, the precursor alone still stops up to 650 °C in rev-vdW-DF2. Other residues, or fragments that don't reach bare C, can still shut the face, so that is no sign of stability either.", "rev-vdW-DF2": 0.0, "r²SCAN+rVV10": 0.0, "optB88-vdW": 0.0, "RPBE": 0.0}, {"member": "Zn(C2H5)2", "note": "The precursor's carbon has no sink in the model's main runs, so any that stays shuts the face, and limits the growth by assumption. A lack of deposition by the precursor alone, or a window's upper end, is therefore no sign that it's stable. In the other limit, if its carbon can also become graphite with no barrier, which may be too easy, the precursor alone still stops up to 650 °C in rev-vdW-DF2. Other residues, or fragments that don't reach bare C, can still shut the face, so that is no sign of stability either. Zn leaves as fast as its vapour pressure in the model allows at 50 °C in rev-vdW-DF2; 200 to 650 °C in r²SCAN+rVV10. That rate is an upper bound, and the pressure can be several powers of ten off, so any etching, onset or end of growth there is unsure. Near or below the simulated amounts of CHC*, DFT's layers rebuild the face or react, so their saturation is unsure, and a real face may go on reacting.", "rev-vdW-DF2": 0.0, "r²SCAN+rVV10": 0.0, "optB88-vdW": 0.0, "RPBE": 0.0}, {"member": "chd", "note": "The precursor's carbon has no sink in the model's main runs, so any that stays shuts the face, and limits the growth by assumption. A lack of deposition by the precursor alone, or a window's upper end, is therefore no sign that it's stable. In the other limit, if its carbon can also become graphite with no barrier, which may be too easy, the precursor alone still stops up to 650 °C in rev-vdW-DF2. Other residues, or fragments that don't reach bare C, can still shut the face, so that is no sign of stability either.", "rev-vdW-DF2": 0.0, "r²SCAN+rVV10": 25.0, "optB88-vdW": 0.0, "RPBE": 0.0}], "agreement": {"margin": 25.0, "all methods but RPBE": {"on_each_member's_sign": {"agree": 15, "disagree": 0, "too_close_to_tell": 14}, "on_each_pair's_order": {"agree": 271, "disagree": 1, "too_close_to_tell": 134}}, "all methods": {"on_each_member's_sign": {"agree": 9, "disagree": 0, "too_close_to_tell": 20}, "on_each_pair's_order": {"agree": 158, "disagree": 20, "too_close_to_tell": 228}}, "r²SCAN+rVV10 against rev-vdW-DF2": {"on_each_member's_sign": {"agree": 15, "disagree": 0, "too_close_to_tell": 14}, "on_each_pair's_order": {"agree": 281, "disagree": 0, "too_close_to_tell": 125}, "mean_difference": -6.9, "mean_absolute_difference_as_percent_of_the_mean_size": 13.3, "mean_absolute_difference_in_changes_between_members_as_percent_of_their_mean_size": 16.6}, "optB88-vdW against rev-vdW-DF2": {"on_each_member's_sign": {"agree": 15, "disagree": 0, "too_close_to_tell": 14}, "on_each_pair's_order": {"agree": 281, "disagree": 0, "too_close_to_tell": 125}, "mean_difference": -6.9, "mean_absolute_difference_as_percent_of_the_mean_size": 11.7, "mean_absolute_difference_in_changes_between_members_as_percent_of_their_mean_size": 15.9}, "RPBE against rev-vdW-DF2": {"on_each_member's_sign": {"agree": 9, "disagree": 0, "too_close_to_tell": 20}, "on_each_pair's_order": {"agree": 172, "disagree": 18, "too_close_to_tell": 216}, "mean_difference": -51.7, "mean_absolute_difference_as_percent_of_the_mean_size": 60.0, "mean_absolute_difference_in_changes_between_members_as_percent_of_their_mean_size": 65.8}}}]}